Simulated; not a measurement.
{"material": "Fm-3m Au(111) on F-43m SiC(110)", "family": "metals on semiconductors and insulators", "design": {"substrate": "SiC", "film": "Au", "fit": 1}, "method": "One abrupt interface between two stoichiometric slabs in vacuum, at 0 K, with the film strained to the substrate. Each crystal was relaxed beforehand in r²SCAN+rVV10 in VASP. The learned potential PET-MAD ranked its faces and endings, and with D3 chose the arrangement, and but for a ferromagnet set the film's thinning and inner displacements and each slab's far face, which DFT holds as they are. r²SCAN+rVV10 in our DFT code (PAW, 480 eV, dipole correction) relaxed up to 6 Å on each side of the interface, and the same atoms of each slab alone, for up to three pairs of endings. The values are those of the pair with the highest work of separation less what its two cuts cost in the potential. Band edges are those of the unstrained bulk crystals in HSE06, plus any spin–orbit shift from r²SCAN in VASP, lined up by the atoms' potentials in each slab's middle, and followed to the interface along any field there.", "check_against_measurements": {"summary": "The barriers were compared with published measurements on 249 pairs, whatever face was measured and with a pair's two barriers related by its measured gap, and were 0.45 eV off for electrons and 0.53 for holes (root mean square), with the largest misses on wide gaps. Their differences between two substrates under one metal beat predicting none, though for electrons only narrowly without the gaps of over 5 eV, but those between two metals on one substrate didn't: they were 0.44 eV off against 0.38, though 70% of those measured at 0.2 eV or more had the right sign. The works were compared with those of 62 pairs, mostly from liquid drops on ceramics or glass and then raised by 28% (the median by which the solid metals' calculated surface energies exceed their liquids' measured surface tensions), and were 0.76 J/m² too high on average, most of all on nitrides, SiC and diamond, and their differences were worse than predicting none (1.04 against 0.54 J/m²). The dipole is unchecked. Where two metals' barriers were calculated to differ by 0.65 eV or more, the measured difference was typically a third of that, so a ranking of metals is the calculation's, and may not hold in real contacts. The 25 electron barriers that were calculated at 0.6 eV or less, with 1.5 eV or more for holes, were 0.5 eV too low on average. About a fifth of the library was added after this comparison: most of its magnets, ordered alloys and semimetals, every crystal of over 24 atoms, and those with Pr, Nd or a noble gas. Eleven electron barriers with those metals, seven of them Cr's, were then 0.77 eV off, or 0.43 without Cr on BN, which was 2.2 eV too low. Three more were stopped unfinished.", "properties": {"electron barrier": {"bar": "missed, with an error in a change of substrate of 0.63 eV, against a bar of 0.40 and 1.31 for predicting no change", "least_change_taken_as_resolved": "0.65 eV"}, "hole barrier": {"bar": "missed, with an error in a change of substrate of 0.80 eV, against a bar of 0.40 and 1.71 for predicting no change", "least_change_taken_as_resolved": "0.8 eV"}}, "failed": {"a barrier's change between two metals on one substrate": "an error of 0.44 eV, against a bar of 0.40 and 0.38 for predicting no change", "work of separation": "an error in a change of 1.04 J/m², against a bar of 0.45 and 0.54 for predicting no change"}}, "warnings": ["Nothing tests whether the two crystals would react, or whether this interface could be grown. Other faces, endings or oxygen contents can give very different values."], "caution": "Some of these results are doubtful; see the notes after them.", "substrate": {"formula": "SiC", "space_group": "F-43m", "lattice_lengths_A": [4.35, 4.35, 4.35], "face": "(110)", "cells_in_the_ending": 1, "outer_planes_before_relaxing": "SiC, SiC at 1.5 Å", "hse06_gap_eV": 2.22, "spin_orbit_coupling_included": false, "bare_ionisation_energy_eV": 6.72, "bare_electron_affinity_eV": 4.49}, "film": {"formula": "Au", "space_group": "Fm-3m", "lattice_lengths_A": [4.112, 4.112, 4.112], "face": "(111)", "cells_in_the_ending": 1, "outer_planes_before_relaxing": "Au, Au at 2.4 Å", "bare_work_function_eV": 5.31}, "fit": "13 cells of Au(111) on 7 of SiC(110), with [2-31] along [1-11], in 93.7 Å² and 233 atoms; the film is strained by +0.7% and −2.2% in the plane and +1.1% along its normal", "values": {"electron_barrier_eV": 0.59, "hole_barrier_eV": 1.63, "work_of_separation_J_per_m2": 2.25, "shortest_distance_across_A": 2.18, "interface_dipole_eV": 0.22}, "standard_errors": {}, "definitions": {"electron_barrier_eV": "The substrate's conduction edge less the Fermi level.", "hole_barrier_eV": "The Fermi level less the substrate's valence edge.", "work_of_separation_J_per_m2": "The energy to part the interface into two relaxed slabs, with the film still strained.", "shortest_distance_across_A": "The shortest distance between an atom of the substrate and one of the film.", "interface_dipole_eV": "How far joining raises the film's levels against the substrate's, from where a common vacuum level puts them."}, "search": ["the learned potential PET-MAD, with D3's dispersion, relaxed 32 placings, and has a work of separation of 2.20 J/m² for this one", "SiC ends, before relaxing and in one cell of its face, in SiC, SiC at 1.5 Å"], "other_endings": [], "bonding": "shortest distance across 2.18 Å (Au–C, the film's atom first); contacts within 1.17 times their covalent radii and 0.7 Å of both atoms' shortest: Au–C 7.5 per nm² at 2.18–2.31 Å, Au–Si 10.7 per nm² at 2.39–2.83 Å", "structure": {"cell_A": [[-6.152, 4.35, 0.0], [-9.228, -8.701, 0.0], [0.0, 0.0, 43.2]], "symbols": "Si C Si C Si C Si C Si C Si C Si C Si C Si C Si C Si C Si C Si C Si C Si C Si C Si C Si C Si C Si C Si C Si C Si C Si C Si C Si C Si C Si C Si C Si C Si C Si C Si C Si C Si C Si C Si C Si C Si C Si C Si C Si C Si C Si C Si C Si C Si C Si C Si C Si C Si C Si C Si C Si C Si C Si C Si C Si C Si C Si C Si C Si C Si C Si C Si C Si C Si C Si C Si C Si C Si C Si C Si C Si C Si C Si C Si C Si C Si C Si C Si C Si C Si C Si C Au Au Au Au Au Au Au Au Au Au Au Au Au Au Au Au Au Au Au Au Au Au Au Au Au Au Au Au Au Au Au Au Au Au Au Au Au Au Au Au Au Au Au Au Au Au Au Au Au Au Au Au Au Au Au Au Au Au Au Au Au Au Au Au Au", "substrate_atoms": 168, "positions_from_the_learned_potential_A": [[-10.77, -2.4, 7.48], [-12.31, -3.22, 7.24], [-12.31, -4.35, 8.71], [-10.77, -1.06, 8.75], [-10.77, -2.18, 10.32], [-12.31, -3.27, 10.29], [-12.31, -4.35, 11.83], [-10.77, -1.08, 11.84], [-10.77, -2.18, 13.37], [-12.3, -3.26, 13.37], [-12.3, -4.35, 14.91], [-10.77, -1.09, 14.91], [-10.77, -2.18, 16.45], [-12.3, -3.26, 16.45], [-12.3, -4.35, 17.99], [-10.77, -1.09, 17.99], [-10.77, -2.18, 19.51], [-12.31, -3.26, 19.52], [-12.32, -4.34, 21.05], [-10.76, -1.08, 21.02], [-10.78, -2.18, 22.54], [-12.34, -3.21, 22.57], [-12.36, -4.34, 24.05], [-10.73, -1.13, 24.05], [-7.69, -2.4, 7.48], [-9.23, -3.22, 7.24], [-9.23, -4.35, 8.71], [-7.69, -1.06, 8.75], [-7.69, -2.18, 10.32], [-9.23, -3.27, 10.29], [-9.23, -4.35, 11.83], [-7.69, -1.08, 11.84], [-7.69, -2.18, 13.37], [-9.23, -3.26, 13.37], [-9.23, -4.35, 14.91], [-7.69, -1.09, 14.91], [-7.69, -2.18, 16.45], [-9.23, -3.26, 16.45], [-9.23, -4.35, 17.99], [-7.69, -1.09, 17.99], [-7.69, -2.18, 19.51], [-9.23, -3.26, 19.5], [-9.24, -4.35, 21.03], [-7.67, -1.1, 21.04], [-7.66, -2.22, 22.56], [-9.23, -3.23, 22.52], [-9.29, -4.31, 24.03], [-7.64, -1.14, 24.04], [-7.69, 1.95, 7.48], [-9.23, 1.13, 7.24], [-9.23, 0.0, 8.71], [-1.54, -1.06, 8.75], [-7.69, 2.17, 10.32], [-9.23, 1.08, 10.29], [-9.23, 0.0, 11.83], [-1.54, -1.08, 11.84], [-7.69, 2.18, 13.37], [-9.23, 1.09, 13.37], [-9.23, 0.0, 14.91], [-1.54, -1.09, 14.91], [-7.69, 2.18, 16.45], [-9.23, 1.09, 16.45], [-9.23, 0.0, 17.99], [-1.54, -1.09, 17.99], [-7.69, 2.18, 19.53], [-9.22, 1.09, 19.52], [-9.21, -0.02, 21.05], [-1.54, -1.09, 21.07], [-7.68, 2.14, 22.62], [-9.2, 1.06, 22.61], [-9.18, -0.14, 24.06], [-1.54, -1.06, 24.07], [-4.62, -2.4, 7.48], [-6.15, -3.22, 7.24], [-6.15, -4.35, 8.71], [-4.62, -1.06, 8.75], [-4.62, -2.18, 10.32], [-6.15, -3.27, 10.29], [-6.15, -4.35, 11.83], [-4.62, -1.08, 11.84], [-4.61, -2.18, 13.37], [-6.15, -3.26, 13.37], [-6.15, -4.35, 14.91], [-4.61, -1.09, 14.91], [-4.61, -2.18, 16.45], [-6.15, -3.26, 16.45], [-6.15, -4.35, 17.99], [-4.61, -1.09, 17.99], [-4.61, -2.18, 19.52], [-6.15, -3.26, 19.52], [-6.15, -4.36, 21.04], [-4.6, -1.1, 21.07], [-4.58, -2.22, 22.61], [-6.12, -3.29, 22.59], [-6.14, -4.44, 24.07], [-4.58, -1.1, 24.06], [-4.62, 1.95, 7.48], [-6.15, 1.13, 7.24], [-6.15, 0.0, 8.71], [-13.84, -5.41, 8.75], [-4.62, 2.17, 10.32], [-6.15, 1.08, 10.29], [-6.15, 0.0, 11.83], [-13.84, -5.43, 11.84], [-4.61, 2.18, 13.37], [-6.15, 1.09, 13.37], [-6.15, 0.0, 14.91], [-13.84, -5.44, 14.91], [-4.61, 2.18, 16.45], [-6.15, 1.09, 16.45], [-6.15, 0.0, 17.99], [-13.84, -5.44, 17.99], [-4.62, 2.18, 19.53], [-6.15, 1.09, 19.52], [-6.14, -0.01, 21.06], [-4.63, 3.27, 21.07], [-4.62, 2.17, 22.63], [-6.14, 1.08, 22.6], [-6.12, -0.11, 24.05], [-13.87, -5.37, 24.07], [-10.77, -6.75, 7.48], [-3.08, 1.13, 7.24], [-3.08, 0.0, 8.71], [-10.77, -5.41, 8.75], [-10.77, -6.53, 10.32], [-3.08, 1.08, 10.29], [-3.08, 0.0, 11.83], [-10.77, -5.43, 11.84], [-10.77, -6.53, 13.37], [-3.08, 1.09, 13.37], [-3.08, -0.0, 14.91], [-10.77, -5.44, 14.91], [-10.77, -6.53, 16.45], [-3.08, 1.09, 16.45], [-3.08, 0.0, 17.99], [-10.77, -5.44, 17.99], [-10.77, -6.52, 19.53], [-3.08, 1.09, 19.53], [-3.07, -0.0, 21.07], [-10.78, -5.43, 21.06], [-10.79, -6.5, 22.63], [-3.08, 1.11, 22.6], [-3.07, -0.07, 24.05], [-10.81, -5.32, 24.06], [-7.69, -6.75, 7.48], [-9.23, -7.57, 7.24], [-9.23, -8.7, 8.71], [-7.69, -5.41, 8.75], [-7.69, -6.53, 10.32], [-9.23, -7.62, 10.29], [-9.23, -8.7, 11.83], [-7.69, -5.43, 11.84], [-7.69, -6.53, 13.37], [-9.23, -7.61, 13.37], [-15.38, -4.35, 14.91], [-7.69, -5.44, 14.91], [-7.69, -6.53, 16.45], [-9.23, -7.61, 16.45], [-6.15, 4.35, 17.99], [-7.69, -5.44, 17.99], [-7.69, -6.53, 19.52], [-9.23, -7.61, 19.52], [-9.24, -8.69, 21.07], [-7.7, -5.43, 21.05], [-7.73, -6.5, 22.62], [-9.25, -7.57, 22.6], [-6.18, 4.32, 24.06], [-7.75, -5.31, 24.06], [-7.19, -0.63, 35.96], [-8.69, 0.05, 33.5], [-7.35, 1.06, 31.1], [-7.3, -0.63, 28.69], [-8.91, 0.26, 26.41], [-4.35, -0.29, 35.96], [-5.85, 0.39, 33.5], [-4.52, 1.39, 31.1], [-4.43, -0.26, 28.71], [-6.05, 0.49, 26.37], [-8.85, 1.72, 35.96], [-4.2, -1.96, 33.5], [-2.86, -0.95, 31.1], [-2.75, -2.55, 28.73], [-4.52, -1.86, 26.15], [-12.4, -6.31, 35.96], [-4.67, 3.06, 33.5], [-12.56, -4.63, 31.1], [-12.41, -6.3, 28.68], [-4.69, 2.89, 26.24], [-1.51, 0.04, 35.96], [-3.01, 0.72, 33.5], [-10.9, -6.98, 31.1], [-1.54, 0.05, 28.73], [-3.07, 0.7, 26.34], [-6.01, 2.05, 35.96], [-7.51, 2.73, 33.5], [-6.17, 3.73, 31.1], [-6.05, 2.09, 28.7], [-7.67, 2.72, 26.22], [-9.56, -5.98, 35.96], [-11.06, -5.3, 33.5], [-9.72, -4.3, 31.1], [-9.55, -5.99, 28.69], [-10.97, -5.52, 26.27], [-14.05, -3.97, 35.96], [-9.4, -7.65, 33.5], [-8.06, -6.64, 31.1], [-14.04, -4.0, 28.72], [-9.38, -7.8, 26.29], [-8.37, -3.3, 35.96], [-9.88, -2.63, 33.5], [-8.54, -1.62, 31.1], [-8.38, -3.3, 28.44], [-10.14, -2.56, 25.74], [-6.72, -5.64, 35.96], [-8.22, -4.97, 33.5], [-6.88, -3.96, 31.1], [-6.73, -5.7, 28.72], [-8.16, -5.23, 26.28], [-11.21, -3.64, 35.96], [-12.71, -2.96, 33.5], [-11.38, -1.96, 31.1], [-11.17, -3.66, 28.61], [-12.72, -3.2, 26.21], [-5.54, -2.97, 35.96], [-7.04, -2.29, 33.5], [-5.7, -1.29, 31.1], [-5.58, -2.88, 28.72], [-7.4, -2.31, 25.9], [-10.03, -0.96, 35.96], [-5.38, -4.63, 33.5], [-4.04, -3.63, 31.1], [-10.08, -1.01, 28.68], [-5.53, -4.44, 26.46]], "relaxed_positions_A": [[-10.77, -2.4, 7.48], [-12.31, -3.22, 7.24], [-12.31, -4.35, 8.71], [-10.77, -1.06, 8.75], [-10.77, -2.18, 10.32], [-12.31, -3.27, 10.29], [-12.31, -4.35, 11.83], [-10.77, -1.08, 11.84], [-10.77, -2.18, 13.37], [-12.3, -3.26, 13.37], [-12.3, -4.35, 14.91], [-10.77, -1.09, 14.91], [-10.77, -2.18, 16.45], [-12.3, -3.26, 16.45], [-12.3, -4.35, 17.99], [-10.77, -1.09, 17.99], [-10.77, -2.18, 19.51], [-12.31, -3.26, 19.52], [-12.32, -4.35, 21.07], [-10.76, -1.08, 21.03], [-10.77, -2.18, 22.56], [-12.33, -3.21, 22.59], [-12.34, -4.34, 24.08], [-10.75, -1.1, 24.06], [-7.69, -2.4, 7.48], [-9.23, -3.22, 7.24], [-9.23, -4.35, 8.71], [-7.69, -1.06, 8.75], [-7.69, -2.18, 10.32], [-9.23, -3.27, 10.29], [-9.23, -4.35, 11.83], [-7.69, -1.08, 11.84], [-7.69, -2.18, 13.37], [-9.23, -3.26, 13.37], [-9.23, -4.35, 14.91], [-7.69, -1.09, 14.91], [-7.69, -2.18, 16.45], [-9.23, -3.26, 16.45], [-9.23, -4.35, 17.99], [-7.69, -1.09, 17.99], [-7.69, -2.18, 19.51], [-9.23, -3.26, 19.51], [-9.23, -4.35, 21.04], [-7.67, -1.09, 21.04], [-7.67, -2.21, 22.55], [-9.23, -3.22, 22.53], [-9.27, -4.29, 24.06], [-7.64, -1.14, 24.04], [-7.69, 1.95, 7.48], [-9.23, 1.13, 7.24], [-9.23, 0.0, 8.71], [-1.54, -1.06, 8.75], [-7.69, 2.17, 10.32], [-9.23, 1.08, 10.29], [-9.23, 0.0, 11.83], [-1.54, -1.08, 11.84], [-7.69, 2.18, 13.37], [-9.23, 1.09, 13.37], [-9.23, 0.0, 14.91], [-1.54, -1.09, 14.91], [-7.69, 2.18, 16.45], [-9.23, 1.09, 16.45], [-9.23, 0.0, 17.99], [-1.54, -1.09, 17.99], [-7.68, 2.18, 19.53], [-9.22, 1.09, 19.53], [-9.22, -0.02, 21.06], [-1.53, -1.1, 21.08], [-7.68, 2.14, 22.63], [-9.2, 1.06, 22.63], [-9.19, -0.13, 24.09], [-1.53, -1.05, 24.06], [-4.62, -2.4, 7.48], [-6.15, -3.22, 7.24], [-6.15, -4.35, 8.71], [-4.62, -1.06, 8.75], [-4.62, -2.18, 10.32], [-6.15, -3.27, 10.29], [-6.15, -4.35, 11.83], [-4.62, -1.08, 11.84], [-4.61, -2.18, 13.37], [-6.15, -3.26, 13.37], [-6.15, -4.35, 14.91], [-4.61, -1.09, 14.91], [-4.61, -2.18, 16.45], [-6.15, -3.26, 16.45], [-6.15, -4.35, 17.99], [-4.61, -1.09, 17.99], [-4.61, -2.18, 19.53], [-6.15, -3.26, 19.52], [-6.15, -4.36, 21.05], [-4.6, -1.1, 21.07], [-4.59, -2.22, 22.61], [-6.12, -3.28, 22.59], [-6.16, -4.4, 24.1], [-4.58, -1.08, 24.07], [-4.62, 1.95, 7.48], [-6.15, 1.13, 7.24], [-6.15, 0.0, 8.71], [-13.84, -5.41, 8.75], [-4.62, 2.17, 10.32], [-6.15, 1.08, 10.29], [-6.15, 0.0, 11.83], [-13.84, -5.43, 11.84], [-4.61, 2.18, 13.37], [-6.15, 1.09, 13.37], [-6.15, 0.0, 14.91], [-13.84, -5.44, 14.91], [-4.61, 2.18, 16.45], [-6.15, 1.09, 16.45], [-6.15, 0.0, 17.99], [-13.84, -5.44, 17.99], [-4.61, 2.18, 19.53], [-6.15, 1.09, 19.53], [-6.14, -0.01, 21.07], [-4.62, 3.26, 21.08], [-4.61, 2.16, 22.63], [-6.14, 1.08, 22.62], [-6.13, -0.11, 24.08], [-13.85, -5.37, 24.06], [-10.77, -6.75, 7.48], [-3.08, 1.13, 7.24], [-3.08, 0.0, 8.71], [-10.77, -5.41, 8.75], [-10.77, -6.53, 10.32], [-3.08, 1.08, 10.29], [-3.08, 0.0, 11.83], [-10.77, -5.43, 11.84], [-10.77, -6.53, 13.37], [-3.08, 1.09, 13.37], [-3.08, 0.0, 14.91], [-10.77, -5.44, 14.91], [-10.77, -6.53, 16.45], [-3.08, 1.09, 16.45], [-3.08, 0.0, 17.99], [-10.77, -5.44, 17.99], [-10.77, -6.52, 19.53], [-3.08, 1.09, 19.53], [-3.07, -0.01, 21.08], [-10.77, -5.43, 21.07], [-10.78, -6.51, 22.64], [-3.07, 1.11, 22.62], [-3.06, -0.06, 24.08], [-10.79, -5.32, 24.06], [-7.69, -6.75, 7.48], [-9.23, -7.57, 7.24], [-9.23, -8.7, 8.71], [-7.69, -5.41, 8.75], [-7.69, -6.53, 10.32], [-9.23, -7.62, 10.29], [-9.23, -8.7, 11.83], [-7.69, -5.43, 11.84], [-7.69, -6.53, 13.37], [-9.23, -7.61, 13.37], [-15.38, -4.35, 14.91], [-7.69, -5.44, 14.91], [-7.69, -6.53, 16.45], [-9.23, -7.61, 16.45], [-6.15, 4.35, 17.99], [-7.69, -5.44, 17.99], [-7.69, -6.53, 19.53], [-9.23, -7.61, 19.53], [-9.23, -8.7, 21.08], [-7.69, -5.43, 21.06], [-7.72, -6.5, 22.64], [-9.24, -7.57, 22.61], [-6.16, 4.31, 24.08], [-7.74, -5.31, 24.07], [-7.23, -0.56, 35.93], [-8.73, 0.11, 33.46], [-7.4, 1.12, 31.06], [-7.33, -0.58, 28.71], [-8.92, 0.22, 26.45], [-4.39, -0.23, 35.93], [-5.9, 0.45, 33.46], [-4.56, 1.45, 31.06], [-4.46, -0.2, 28.7], [-6.09, 0.45, 26.4], [-8.89, 1.78, 35.93], [-4.24, -1.9, 33.46], [-2.9, -0.89, 31.06], [-2.76, -2.48, 28.71], [-4.6, -1.91, 26.09], [-12.44, -6.25, 35.93], [-4.71, 3.12, 33.46], [-12.6, -4.57, 31.06], [-12.45, -6.24, 28.67], [-4.72, 2.86, 26.2], [-1.56, 0.11, 35.93], [-3.06, 0.78, 33.46], [-10.95, -6.91, 31.06], [-1.58, 0.12, 28.71], [-3.08, 0.69, 26.35], [-6.05, 2.11, 35.93], [-7.55, 2.79, 33.46], [-6.21, 3.79, 31.06], [-6.08, 2.17, 28.67], [-7.73, 2.7, 26.18], [-9.6, -5.92, 35.93], [-11.1, -5.24, 33.46], [-9.76, -4.24, 31.06], [-9.59, -5.93, 28.7], [-10.97, -5.51, 26.26], [-14.1, -3.91, 35.93], [-9.44, -7.58, 33.46], [-8.11, -6.58, 31.06], [-14.08, -3.93, 28.71], [-9.4, -7.82, 26.3], [-8.42, -3.24, 35.93], [-9.92, -2.56, 33.46], [-8.58, -1.56, 31.06], [-8.39, -3.24, 28.34], [-10.15, -2.55, 25.75], [-6.76, -5.58, 35.93], [-8.26, -4.91, 33.46], [-6.92, -3.9, 31.06], [-6.77, -5.64, 28.75], [-8.16, -5.27, 26.29], [-11.26, -3.58, 35.93], [-12.76, -2.9, 33.46], [-11.42, -1.89, 31.06], [-11.19, -3.6, 28.58], [-12.74, -3.22, 26.21], [-5.58, -2.91, 35.93], [-7.08, -2.23, 33.46], [-5.74, -1.23, 31.06], [-5.6, -2.82, 28.69], [-7.41, -2.5, 25.73], [-10.07, -0.9, 35.93], [-5.42, -4.57, 33.46], [-4.08, -3.57, 31.06], [-10.1, -0.98, 28.72], [-5.52, -4.52, 26.51]], "largest_force_eV_per_A": 0.03}, "notes_on_the_results": {"known_limit": "Against measurements of liquid metals on crystals with a gap, this method's works of separation did worse than predicting no change. They are those of ideal, clean faces, and can be many times the measured ones, above all on diamond, SiC and nitrides. Our DFT code often warns that a k-mesh, which is shifted off Γ, lacks the crystal's symmetry. For 107 bulk crystals with that warning, the HSE06 gaps were within 0.1 eV of VASP's. Its effect on the slabs is untested. ", "warnings": ["Alone, the slab of SiC has states deep in its gap, as a face that isn't fully reconstructed does. Its bare levels, the dipole and the work may therefore be far from a real surface's."]}, "run_times": ["structure search with the learned potential PET-MAD and D3 (233 atoms): 791 s on 16 vCPUs (AMD EPYC).", "r²SCAN+rVV10 potentials and edges of a bulk crystal in our DFT code (2 atoms): 6 s on 16 vCPUs (Intel Xeon).", "HSE06 band edges of a bulk crystal in our DFT code (2 atoms): 8 s on 16 vCPUs (Intel Xeon).", "r²SCAN+rVV10 relaxation of a slab in our DFT code, 3 runs (65 to 233 atoms): 94 to 595 s each on 16 vCPUs (Intel Xeon).", "r²SCAN+rVV10 single point of a slab in our DFT code (233 atoms): 726 s on 60 vCPUs (AMD EPYC).", "r²SCAN+rVV10 single point of a slab in our DFT code, 2 runs (65 to 168 atoms): 102 s each on 16 vCPUs (AMD EPYC)."]}